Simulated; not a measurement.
{"formula": "Fr2RbIrF6", "space_group": "Fm-3m", "property": "orbital make-up of the electronic states", "method": {"name": "r²SCAN, with Löwdin's projections of the states", "program": "our DFT code", "known_error": "In our tests on 61 crystals, our DFT code and VASP agreed within 0.05 eV on a centre and 1 point on a share nine times in ten, but another choice of orbitals often changes a share by 10 to 60% of itself, and typically moves a centre by 0.1 eV, or by 0.3 for an early metal's d and 0.7 for a metal's p."}, "notes": ["Our DFT code projects the states on free atoms' orbitals, made orthogonal by Löwdin's method, and our own script averages over energy, so counts and shares are approximate.", "A shell's centre is the mean energy of the middle 80% of its filled states, over all its element's atoms, and its marks are the means around their 10% and 90% points. Its count includes its share of the bonds, so a formally empty shell has one too.", "What a shell has below the lowest energy that is counted, as in the 2s bands of N, O and F, is left out, so its count can be short.", "Energies are from the valence-band top, and states are counted down to −12 eV, or −17 for Rb 4p. A shell may have gaps between its marks, so its centre is a mean and needn't be a level. Weight in a distant band can pull a mark far out, and the centre too.", "The shares of the highest filled and the lowest empty state are means over any states that are degenerate with them. Those within 0.3 eV can differ, since a flatter band nearby can outweigh that state.", "The rest of the states lies in shells that aren't named, such as most elements' outer s, or in no orbital, as between the atoms. Most metals' empty p shells aren't projected on, so their neighbours' counts and shares take in part of that weight.", "These states are calculated without spin–orbit coupling, which would split Ir 5d and Rb 4p.", "The remaining notes are on the crystal's structure and ground state.", "Nearly all the compounds of Fr from which the hull is built are copies of like elements' compounds, so a missing competing phase is likelier than usual.", "In our tests on compounds of Rh, Ir, Pd, Pt or Au with oxygen or a halogen, the gap in r²SCAN was typically 30 to 50% narrower than HSE06's, which may itself be too wide.", "With spin–orbit coupling a gap in r²SCAN is usually too narrow, so it needn't be nearer the real one than the gap without."], "structure": {"cell": {"a": 9.364}, "sites": [["Fr", "8c", 0.25, 0.25, 0.25], ["Rb", "4a", 0, 0, 0], ["Ir", "4b", 0.5, 0.5, 0.5], ["F", "24e", 0.2844, 0, 0]], "relaxed_in": "r²SCAN", "starting_structure": "a guess, made by putting other elements into another crystal's structure, with its cell estimated from like compounds, by learned potentials and a fit to DFT's volumes"}, "values": {"filled_shells": {"Rb 4p": {"electrons_per_atom": 6.0, "centre_eV": -10.49, "lower_mark_eV": -10.5, "upper_mark_eV": -9.4}, "Ir 5d": {"electrons_per_atom": 7.0, "centre_eV": -1.72, "lower_mark_eV": -6.4, "upper_mark_eV": 0.0}, "F 2p": {"electrons_per_atom": 5.7, "centre_eV": -4.79, "lower_mark_eV": -6.6, "upper_mark_eV": -3.6}}, "shares_within_0.3_eV_of_the_valence_band_top_percent": {"Ir 5d": 77, "F 2p": 22, "the rest": 1}, "shares_within_0.3_eV_of_the_conduction_band_bottom_percent": {"Ir 5d": 68, "F 2p": 24, "the rest": 8}, "shares_of_the_highest_filled_state_percent": {"Ir 5d": 77, "F 2p": 22, "the rest": 1}, "shares_of_the_lowest_empty_state_percent": {"Ir 5d": 66, "F 2p": 20, "the rest": 14}}, "ground_state": {"method": "r²SCAN", "program": "our DFT code", "energy_above_hull_meV_per_atom": 0, "magnetic_order": "none"}, "notes_on_the_results": {"notes": ["The highest energy at which Rb 4p holds most of the states is −10.43 eV, and the next band begins 2.70 eV above that."]}, "run_times": {"this_property": ["Our DFT code, r²SCAN single point with density of states (10 atoms, 5×5×5 k-mesh, 10×10×10 k-mesh for the density of states): 9 s on 16 vCPUs (Intel Xeon)."]}}